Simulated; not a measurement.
{"series": "Ordered monolayers: R–SH → RS* + H*; bare β-Ga₂O₃(010), rebuilt into ridges; 4.37 molecules per nm²", "what_changes": "the tail", "about": "These values are gathered from the members' own records, and the series may have further members that aren't given here. A pair of members is compared in the methods that have both. The methods disagree on it if two put it in opposite orders, each by more than any stated margin, and it's otherwise too close to tell if one is within that margin. Signs are counted likewise. A percentage is null where the mean size is within the margin. Agreement between methods doesn't show that they're right.", "quantities": [{"quantity": "the energy of the equation, per molecule, in eV", "methods_and_checks": ["Plane-wave PAW DFT in VASP 6.6.1, at 0 K with no vibrations. rev-vdW-DF2 relaxed the structures, and r²SCAN+rVV10, optB88-vdW and BEEF-vdW are single points on those. These calculations missed our marks against measured monolayers, as their changes of work function are off by 69 to 87%, mostly too negative, and their energies are unchecked. A second, harder search of 55 random layers found a packing over 0.1 eV lower for 3 of them, by up to 0.3 eV (16%). It moved their changes of work function, which depend strongly on the packing, by about 0.14 eV (12%) on average, and by up to 1.6 eV."], "members": [{"member": "R = butyl", "note": "One of the face's O has moved by 3.2 Å under the layer, and the values include that change of the face.", "rev-vdW-DF2": -1.98, "BEEF-vdW": -1.63}, {"member": "R = phenyl", "note": "One of the face's O has moved by 3.2 Å under the layer, and the values include that change of the face.", "rev-vdW-DF2": -1.95, "BEEF-vdW": -1.57}, {"member": "R = octyl", "note": "One of the face's O has moved by 3.2 Å under the layer, and the values include that change of the face.", "rev-vdW-DF2": -2.26, "r²SCAN+rVV10": -2.46, "optB88-vdW": -2.59, "BEEF-vdW": -1.86}, {"member": "R = dodecyl", "note": "One of the face's O has moved by 3.2 Å under the layer, and the values include that change of the face.", "rev-vdW-DF2": -2.61, "r²SCAN+rVV10": -2.78, "optB88-vdW": -3.06, "BEEF-vdW": -2.22}, {"member": "R = octadecyl", "note": "One of the face's O has moved by 3.2 Å under the layer, and the values include that change of the face.", "rev-vdW-DF2": -3.13, "r²SCAN+rVV10": -3.32, "optB88-vdW": -3.81, "BEEF-vdW": -2.57}]}, {"quantity": "the change of work function, in eV", "methods_and_checks": ["Plane-wave PAW DFT in VASP 6.6.1, at 0 K with no vibrations. rev-vdW-DF2 relaxed the structures, and r²SCAN+rVV10, optB88-vdW and BEEF-vdW are single points on those. These calculations missed our marks against measured monolayers, as their changes of work function are off by 69 to 87%, mostly too negative, and their energies are unchecked. A second, harder search of 55 random layers found a packing over 0.1 eV lower for 3 of them, by up to 0.3 eV (16%). It moved their changes of work function, which depend strongly on the packing, by about 0.14 eV (12%) on average, and by up to 1.6 eV."], "members": [{"member": "R = butyl", "note": "One of the face's O has moved by 3.2 Å under the layer, and the values include that change of the face.", "rev-vdW-DF2": -1.92, "r²SCAN+rVV10": -1.92, "optB88-vdW": -1.93, "BEEF-vdW": -1.9}, {"member": "R = phenyl", "note": "One of the face's O has moved by 3.2 Å under the layer, and the values include that change of the face.", "rev-vdW-DF2": -2.2, "r²SCAN+rVV10": -2.25, "optB88-vdW": -2.21}, {"member": "R = octyl", "note": "One of the face's O has moved by 3.2 Å under the layer, and the values include that change of the face."}, {"member": "R = dodecyl", "note": "One of the face's O has moved by 3.2 Å under the layer, and the values include that change of the face."}, {"member": "R = octadecyl", "note": "One of the face's O has moved by 3.2 Å under the layer, and the values include that change of the face.", "rev-vdW-DF2": -2.13, "r²SCAN+rVV10": -2.13, "optB88-vdW": -2.13, "BEEF-vdW": -2.1}]}]}